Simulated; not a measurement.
{"formula": "KCmO2", "space_group": "R-3m", "property": "effective masses", "method": {"name": "r²SCAN without spin–orbit coupling or phonons, as the bare bands' conductivity masses, averaged over each edge's carriers at 300 K", "program": "The DFT code and BoltzTraP2 26.3.1"}, "notes": ["A carrier's mass is the harmonic mean over directions.", "The distance to the next band is the least at one k-point, among the states within 0.1 eV of the edge.", "The masses are averaged over magnetic domains.", "The moments are held in their order, which a real crystal may have lost at 300 K. Another order, even of nearly the same energy, can halve or double a heavy mass.", "The magnetic cell is 4 times as large as the crystal's primitive cell. That folds the bands, so the next band can be the same one, brought from another wavevector.", "In reality an actinide's 5f bands are much changed by spin–orbit coupling and by correlation, which are left out, so the figures for any edge that is made of them are only a rough guide.", "The remaining notes are on the crystal's structure and ground state.", "Nearly all the compounds of Cm from which the hull is built are copies of like elements' compounds, so a missing competing phase is likelier than usual.", "A non-collinear magnetic order, of which none was calculated, may be lower.", "The gap in r²SCAN is typically 20 to 30% too narrow, by our tests.", "With spin–orbit coupling a gap in r²SCAN is usually too narrow, so it needn't be nearer the real one than the gap without.", "r²SCAN can choose the wrong magnetic order, or give one to a crystal that really has none."], "caution": "Some of these results are doubtful; see the notes after them.", "values": {"electron_mass_mₑ": 0.42, "electron_masses_by_direction_mₑ": {"in the ab plane": 0.4, "along c": 0.46}, "electron_density_of_states_mass_mₑ": 0.41, "effective_density_of_conduction_states_at_300_K_per_cm3": 6.6e+18, "distance_to_the_next_conduction_band_of_its_spin_eV": 0.15, "hole_mass_mₑ": 9.0, "hole_masses_by_direction_mₑ": {"in the ab plane": 8.1, "along c": 12}, "hole_density_of_states_mass_mₑ": 11, "effective_density_of_valence_states_at_300_K_per_cm3": 9.7e+20, "distance_to_the_next_valence_band_of_its_spin_eV": 0.07}, "structure": {"cell": {"a": 3.579, "c": 18.706}, "sites": [["K", "3a", 0, 0, 0], ["Cm", "3b", 0, 0, 0.5], ["O", "6c", 0, 0, 0.2308]], "relaxed_in": "r²SCAN", "starting_structure": "a guess, made by putting other elements into another crystal's structure, with its cell estimated from like compounds, by learned potentials and a fit to DFT's volumes"}, "ground_state": {"method": "r²SCAN", "program": "dft", "energy_above_hull_meV_per_atom": 0, "magnetic_order": "antiferromagnetic"}, "notes_on_the_results": {"on_the_method": {"known_error": "We have no test on magnets or on bands as narrow as its holes', whose masses depend strongly on the functional, and whose real carriers often hop as small polarons."}}, "run_times": {"this_property": ["r²SCAN single point with band energies, 7 runs (16 atoms, 200 k-points, spin-polarised): from 25 s (bands at 5 k-points) to 97 s (bands at 320 k-points) on 16 vCPUs (Intel Xeon), summing to 7.1 min.", "BoltzTraP2, band interpolation and Boltzmann transport (16 atoms, 12 bands, 471 irreducible k-points): 31 s on 4 vCPUs (AMD EPYC).", "Together these used 1.9 vCPU-hours."]}}